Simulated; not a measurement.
{"material": "Im-3m Mo(100) on Pca2₁ ZrO₂(100)", "family": "metals on semiconductors and insulators", "design": {"substrate": "ZrO2 Pca2_1", "film": "Mo", "fit": 1}, "method": "One abrupt interface between two stoichiometric slabs in vacuum, at 0 K, with the film strained to the substrate. Indices are on the axes of each space group's standard setting. Each crystal was relaxed beforehand in r²SCAN+rVV10 in VASP. The learned potential PET-MAD ranked its faces and endings, and with D3 chose the arrangement, and but for magnetic metals and some other magnets set the film's thinning and inner displacements and each slab's far face, which DFT holds as they are. r²SCAN+rVV10 in our DFT code (PAW, 480 eV, dipole correction) relaxed up to 6 Å on each side of the interface, and the same atoms of each slab alone, for up to three pairs of endings. The values are those of the pair with the highest work of separation less the cost of its two cuts, which is the potential's less what the bare slabs gain in DFT. Band edges are those of the unstrained bulk crystals in HSE06, plus any spin–orbit shift from r²SCAN in VASP, lined up by the atoms' potentials in each slab's middle, and followed to the interface along any field there.", "check_against_measurements": {"summary": "The barriers were compared with published measurements on 249 pairs, whatever face was measured and with a pair's two barriers related by its measured gap, and were 0.45 eV off for electrons and 0.53 for holes (root mean square), with the largest misses on wide gaps. Their differences between two substrates under one metal beat predicting none, though for electrons only narrowly without the gaps of over 5 eV, but those between two metals on one substrate didn't: they were 0.44 eV off against 0.38, though 70% of those measured at 0.2 eV or more had the right sign. The works were compared with those of 62 pairs, mostly from liquid drops on ceramics or glass and then raised by 28% (the median by which the solid metals' calculated surface energies exceed their liquids' measured surface tensions), and were 0.76 J/m² too high on average, most of all on nitrides, SiC and diamond, and their differences were worse than predicting none (1.04 against 0.54 J/m²). The dipole is unchecked. Where two metals' barriers were calculated to differ by 0.65 eV or more, the measured difference was typically a third of that, so a ranking of metals is the calculation's, and may not hold in real contacts. The 25 electron barriers that were calculated at 0.6 eV or less, with 1.5 eV or more for holes, were 0.5 eV too low on average. About a fifth of the library was added after this comparison: most of its magnets, ordered alloys and semimetals, every crystal of over 24 atoms, and those with Pr, Nd or a noble gas. Eleven electron barriers with those metals, seven of them Cr's, were then 0.77 eV off, or 0.43 without Cr on BN, which was 2.2 eV too low. Three more were stopped unfinished.", "properties": {"electron barrier": {"bar": "missed, with an error in a change of substrate of 0.63 eV, against a bar of 0.40 and 1.31 for predicting no change", "least_change_taken_as_resolved": "0.65 eV"}, "hole barrier": {"bar": "missed, with an error in a change of substrate of 0.80 eV, against a bar of 0.40 and 1.71 for predicting no change", "least_change_taken_as_resolved": "0.8 eV"}}, "failed": {"a barrier's change between two metals on one substrate": "an error of 0.44 eV, against a bar of 0.40 and 0.38 for predicting no change", "work of separation": "an error in a change of 1.04 J/m², against a bar of 0.45 and 0.54 for predicting no change"}}, "known_limit": "Against measurements of liquid metals on crystals with a gap, this method's works of separation did worse than predicting no change. They are those of ideal, clean faces, and can be many times the measured ones, above all on diamond, SiC and nitrides.", "warnings": ["Nothing tests how far the two crystals would react in time, or whether this interface could be grown. Other faces, endings or oxygen contents can give very different values."], "caution": "Some of these results are doubtful; see the notes after them.", "substrate": {"formula": "ZrO2", "space_group": "Pca2_1", "lattice_lengths_A": [5.272, 5.064, 5.085], "face": "(100)", "cells_in_the_ending": 1, "outer_planes_before_relaxing": "O, O at 0.5 Å, Zr at 1.1 Å, Zr at 1.4 Å (the cut goes through a plane of O₂, and leaves it partly filled, with O)", "on_the_relaxed_bare_face": "each element's outermost atom lies at a depth of 0.0 Å for O and 0.9 Å for Zr", "hse06_gap_eV": 5.5, "r2scan_rvv10_gap_without_spin_orbit_coupling_eV": 4.39, "spin_orbit_coupling_included": true, "bare_ionisation_energy_eV": 8.52, "bare_electron_affinity_eV": 3.02}, "film": {"formula": "Mo", "space_group": "Im-3m", "lattice_lengths_A": [3.149, 3.149, 3.149], "face": "(100)", "cells_in_the_ending": 1, "outer_planes_before_relaxing": "Mo, Mo at 1.6 Å", "note": "The lattice lengths are the unstrained crystal's, and the bare levels the strained film's.", "bare_work_function_eV": 3.88}, "fit": "5 cells of Mo(100) on 2 of ZrO₂(100), with [02-1] along [011], in 51.5 Å² and 124 atoms; the film is strained by +2.1% and +1.7% in the plane and −1.1% along its normal", "values": {"electron_barrier_eV": 1.49, "hole_barrier_eV": 4.01, "work_of_separation_J_per_m2": 2.44, "shortest_distance_across_A": 2.02, "interface_dipole_eV": -0.63}, "standard_errors": {}, "definitions": {"electron_barrier_eV": "The substrate's conduction edge less the Fermi level.", "hole_barrier_eV": "The Fermi level less the substrate's valence edge.", "work_of_separation_J_per_m2": "The energy to part the interface into two relaxed slabs, with the film still strained.", "shortest_distance_across_A": "The shortest distance between an atom of the substrate and one of the film.", "interface_dipole_eV": "How far joining raises the film's levels against the substrate's, from where a common vacuum level puts them."}, "search": ["the learned potential PET-MAD, with D3's dispersion, relaxed 32 placings, and has a work of separation of 2.45 J/m² for this one", "ZrO₂ ends, before relaxing and in one cell of its face, in O, O at 0.5 Å, Zr at 1.1 Å, Zr at 1.4 Å (the cut goes through a plane of O₂, and leaves it partly filled, with O)"], "other_endings": [], "bonding": "shortest distance across 2.02 Å (Mo–O, the film's atom first); contacts within 1.17 times their covalent radii and 0.7 Å of both atoms' shortest: Mo–O 11.6 per nm² at 2.02–2.13 Å", "structure": {"cell_A": [[5.064, 5.085, 0.0], [-5.064, 5.085, 0.0], [0.0, 0.0, 44.8]], "symbols": "O O Zr Zr O O O O Zr Zr O O O O Zr Zr O O O O Zr Zr O O O O Zr Zr O O O O Zr Zr O O O O Zr Zr O O O O Zr Zr O O O O Zr Zr O O O O Zr Zr O O O O Zr Zr O O O O Zr Zr O O O O Zr Zr O O O O Zr Zr O O Mo Mo Mo Mo Mo Mo Mo Mo Mo Mo Mo Mo Mo Mo Mo Mo Mo Mo Mo Mo Mo Mo Mo Mo Mo Mo Mo Mo Mo Mo Mo Mo Mo Mo Mo Mo Mo Mo Mo Mo", "substrate_atoms": 84, "positions_from_the_learned_potential_A": [[0.03, 8.92, 7.28], [-2.56, 6.23, 7.46], [1.22, 2.55, 8.23], [-1.23, 5.04, 8.38], [2.74, 3.48, 9.08], [0.1, 1.27, 9.34], [0.11, 3.8, 9.88], [-2.3, 5.95, 10.21], [-1.21, 7.63, 10.83], [-3.87, 5.06, 11.11], [2.21, 3.31, 11.71], [-0.18, 6.35, 12.13], [-0.18, 8.89, 12.45], [-2.89, 5.79, 12.92], [1.18, 2.55, 13.46], [-1.18, 5.09, 13.78], [2.89, 3.25, 14.32], [0.19, 1.27, 14.84], [0.19, 3.81, 15.03], [-2.17, 5.79, 15.55], [-1.18, 7.64, 16.09], [-3.88, 5.09, 16.42], [2.17, 3.25, 16.95], [-0.19, 6.36, 17.48], [-0.19, 8.9, 17.66], [-2.89, 5.79, 18.19], [1.18, 2.55, 18.73], [-1.18, 5.09, 19.05], [2.89, 3.25, 19.59], [0.17, 1.27, 20.14], [0.19, 3.8, 20.35], [-2.22, 5.81, 20.83], [-1.21, 7.62, 21.34], [-3.89, 5.09, 21.73], [2.24, 3.34, 22.27], [-0.1, 6.39, 22.51], [-0.18, 8.91, 23.11], [-2.81, 5.92, 23.44], [1.32, 2.58, 24.03], [-1.65, 4.49, 24.28], [2.88, 3.55, 24.95], [0.39, 1.17, 25.33], [0.03, 3.84, 7.28], [2.51, 6.23, 7.46], [1.22, 7.64, 8.23], [3.83, 5.04, 8.38], [-2.32, 3.48, 9.08], [0.1, 6.35, 9.34], [0.11, 8.89, 9.88], [2.77, 5.95, 10.21], [-1.21, 2.54, 10.83], [1.19, 5.06, 11.11], [-2.86, 3.31, 11.71], [-0.18, 1.26, 12.13], [-0.18, 3.8, 12.45], [2.17, 5.79, 12.92], [1.18, 7.64, 13.46], [3.88, 5.09, 13.78], [-2.17, 3.25, 14.32], [0.19, 6.36, 14.84], [0.19, 8.9, 15.03], [2.89, 5.79, 15.55], [-1.18, 2.55, 16.09], [1.18, 5.09, 16.42], [-2.89, 3.25, 16.95], [-0.19, 1.27, 17.48], [-0.19, 3.81, 17.66], [2.17, 5.79, 18.19], [1.18, 7.64, 18.73], [3.88, 5.09, 19.05], [-2.17, 3.25, 19.59], [0.18, 6.34, 20.05], [0.22, 8.88, 20.39], [2.86, 5.87, 20.85], [-1.18, 2.56, 21.37], [1.19, 5.08, 21.64], [-2.69, 3.42, 22.55], [-0.16, 1.29, 22.74], [-0.13, 3.8, 23.06], [2.18, 5.89, 23.51], [0.8, 7.28, 24.12], [3.9, 5.24, 24.33], [-3.29, 3.63, 25.28], [-0.54, 6.05, 25.02], [-2.99, 6.97, 37.52], [3.1, 3.91, 36.21], [-2.98, 6.96, 34.57], [3.1, 3.91, 33.06], [-2.98, 6.96, 31.47], [3.1, 3.91, 29.99], [-2.97, 6.94, 28.34], [3.0, 3.84, 26.95], [4.1, 5.95, 37.52], [0.06, 2.89, 36.21], [4.11, 5.95, 34.57], [0.06, 2.89, 33.06], [4.11, 5.94, 31.47], [0.07, 2.89, 29.94], [4.06, 5.89, 28.34], [-0.0, 2.61, 26.85], [-1.97, 3.92, 37.52], [-0.95, 5.95, 36.21], [-1.97, 3.91, 34.57], [-0.95, 5.94, 33.06], [-1.96, 3.91, 31.48], [-0.94, 5.95, 30.01], [-1.91, 3.96, 28.37], [-0.81, 5.96, 26.99], [0.05, 7.98, 37.52], [-3.99, 4.93, 36.21], [0.06, 7.98, 34.57], [-3.99, 4.93, 33.06], [0.06, 7.98, 31.47], [-3.99, 4.93, 29.94], [0.06, 8.0, 28.34], [-4.0, 4.95, 26.83], [1.07, 4.93, 37.52], [2.09, 6.96, 36.21], [1.07, 4.93, 34.57], [2.09, 6.96, 33.06], [1.08, 4.93, 31.47], [2.09, 6.96, 29.95], [1.09, 4.93, 28.32], [2.17, 7.31, 26.9]], "relaxed_positions_A": [[0.03, 8.92, 7.28], [-2.56, 6.23, 7.46], [1.22, 2.55, 8.23], [-1.23, 5.04, 8.38], [2.74, 3.48, 9.08], [0.1, 1.27, 9.34], [0.11, 3.8, 9.88], [-2.3, 5.95, 10.21], [-1.21, 7.63, 10.83], [-3.87, 5.06, 11.11], [2.21, 3.31, 11.71], [-0.18, 6.35, 12.13], [-0.18, 8.89, 12.45], [-2.89, 5.79, 12.92], [1.18, 2.55, 13.46], [-1.18, 5.09, 13.78], [2.89, 3.25, 14.32], [0.19, 1.27, 14.84], [0.19, 3.81, 15.03], [-2.17, 5.79, 15.55], [-1.18, 7.64, 16.09], [-3.88, 5.09, 16.42], [2.17, 3.25, 16.95], [-0.19, 6.36, 17.48], [-0.19, 8.9, 17.66], [-2.89, 5.79, 18.19], [1.18, 2.55, 18.73], [-1.18, 5.09, 19.05], [2.89, 3.25, 19.59], [0.19, 1.26, 20.11], [0.19, 3.8, 20.33], [-2.2, 5.79, 20.81], [-1.18, 7.61, 21.35], [-3.87, 5.08, 21.76], [2.23, 3.29, 22.23], [-0.06, 6.38, 22.47], [-0.18, 8.9, 23.09], [-2.8, 5.89, 23.43], [1.33, 2.58, 24.02], [-1.65, 4.48, 24.32], [2.86, 3.57, 24.93], [0.49, 1.17, 25.33], [0.03, 3.84, 7.28], [2.51, 6.23, 7.46], [1.22, 7.64, 8.23], [3.83, 5.04, 8.38], [-2.32, 3.48, 9.08], [0.1, 6.35, 9.34], [0.11, 8.89, 9.88], [2.77, 5.95, 10.21], [-1.21, 2.54, 10.83], [1.19, 5.06, 11.11], [-2.86, 3.31, 11.71], [-0.18, 1.26, 12.13], [-0.18, 3.8, 12.45], [2.17, 5.79, 12.92], [1.18, 7.64, 13.46], [3.88, 5.09, 13.78], [-2.17, 3.25, 14.32], [0.19, 6.36, 14.84], [0.19, 8.9, 15.03], [2.89, 5.79, 15.55], [-1.18, 2.55, 16.09], [1.18, 5.09, 16.42], [-2.89, 3.25, 16.95], [-0.19, 1.27, 17.48], [-0.19, 3.81, 17.66], [2.17, 5.79, 18.19], [1.18, 7.64, 18.73], [3.88, 5.09, 19.05], [-2.17, 3.25, 19.59], [0.19, 6.33, 20.01], [0.22, 8.88, 20.36], [2.88, 5.86, 20.82], [-1.16, 2.55, 21.38], [1.22, 5.06, 21.64], [-2.68, 3.38, 22.55], [-0.15, 1.3, 22.73], [-0.12, 3.82, 23.07], [2.2, 5.82, 23.47], [0.88, 7.25, 24.09], [3.92, 5.24, 24.35], [-3.39, 3.66, 25.28], [-0.52, 6.05, 24.97], [-2.97, 6.98, 37.5], [3.11, 3.93, 36.2], [-2.96, 6.98, 34.55], [3.11, 3.93, 33.04], [-2.97, 6.96, 31.44], [3.11, 3.92, 29.98], [-2.92, 6.96, 28.32], [3.03, 3.84, 26.94], [4.12, 5.97, 37.5], [0.07, 2.91, 36.2], [4.12, 5.96, 34.55], [0.08, 2.91, 33.04], [4.11, 5.96, 31.44], [0.09, 2.91, 29.91], [4.06, 5.87, 28.35], [-0.1, 2.51, 26.81], [-1.96, 3.93, 37.5], [-0.94, 5.96, 36.2], [-1.95, 3.93, 34.55], [-0.94, 5.96, 33.04], [-1.94, 3.92, 31.44], [-0.94, 5.97, 29.99], [-1.9, 4.02, 28.37], [-0.81, 5.97, 26.97], [0.07, 8.0, 37.5], [-3.98, 4.94, 36.2], [0.07, 8.0, 34.55], [-3.98, 4.94, 33.04], [0.08, 8.01, 31.44], [-3.98, 4.95, 29.96], [0.03, 8.0, 28.32], [-3.99, 4.94, 26.85], [1.08, 4.95, 37.5], [2.1, 6.98, 36.2], [1.09, 4.95, 34.55], [2.1, 6.98, 33.04], [1.09, 4.94, 31.43], [2.09, 6.98, 29.92], [1.09, 4.94, 28.31], [2.26, 7.42, 26.84]], "largest_force_eV_per_A": 0.064}, "notes_on_the_results": {"warnings": ["ZrO₂'s bare levels, and so the dipole, are those of its partly filled plane, and may be far from a real surface's. So may the line-up, where the crystals hardly bond.", "The joined cell has rearranged, moving an atom of O in ZrO₂ by 1.4 Å, and another search could end elsewhere."]}, "run_times": ["structure search with the learned potential PET-MAD and D3 (124 atoms): 304 s on 16 vCPUs (AMD EPYC).", "r²SCAN+rVV10 potentials and edges of a bulk crystal in our DFT code (12 atoms): 8 s on 16 vCPUs (Intel Xeon).", "HSE06 band edges of a bulk crystal in our DFT code (12 atoms): 8 s on 16 vCPUs (AMD EPYC).", "r²SCAN+rVV10 relaxation of a slab in our DFT code, 3 runs (40 to 124 atoms): 16 to 204 s each on 16 vCPUs (AMD EPYC).", "r²SCAN+rVV10 single point of a slab in our DFT code (124 atoms): 145 s on 60 vCPUs (AMD EPYC).", "r²SCAN+rVV10 single point of a slab in our DFT code, 2 runs (40 to 84 atoms): 27 to 107 s each on 16 vCPUs (AMD EPYC)."]}